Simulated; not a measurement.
{"material": "Fm-3m Ac(100) on R-3 La₄Ti₃O₁₂(10-14)", "family": "metals on semiconductors and insulators", "design": {"substrate": "La4Ti3O12", "film": "Ac", "fit": 1}, "method": "One abrupt interface between two stoichiometric slabs in vacuum, at 0 K, with the film strained to the substrate. Indices are on the axes of each space group's standard setting. Each crystal was relaxed beforehand in r²SCAN+rVV10 in VASP. The learned potential PET-MAD ranked its faces and endings, and with D3 chose the arrangement, and but for magnetic metals and some other magnets set the film's thinning and inner displacements and each slab's far face, which DFT holds as they are. r²SCAN+rVV10 in our DFT code (PAW, 480 eV, dipole correction) relaxed up to 6 Å on each side of the interface, and the same atoms of each slab alone, for up to three pairs of endings. The values are those of the pair with the highest work of separation less the cost of its two cuts, which is the potential's less what the bare slabs gain in DFT. Band edges are those of the unstrained bulk crystals in HSE06, plus any spin–orbit shift from r²SCAN in VASP, lined up by the atoms' potentials in each slab's middle, and followed to the interface along any field there.", "check_against_measurements": {"summary": "The barriers were compared with published measurements on 249 pairs, whatever face was measured and with a pair's two barriers related by its measured gap, and were 0.45 eV off for electrons and 0.53 for holes (root mean square), with the largest misses on wide gaps. Their differences between two substrates under one metal beat predicting none, though for electrons only narrowly without the gaps of over 5 eV, but those between two metals on one substrate didn't: they were 0.44 eV off against 0.38, though 70% of those measured at 0.2 eV or more had the right sign. The works were compared with those of 62 pairs, mostly from liquid drops on ceramics or glass and then raised by 28% (the median by which the solid metals' calculated surface energies exceed their liquids' measured surface tensions), and were 0.76 J/m² too high on average, most of all on nitrides, SiC and diamond, and their differences were worse than predicting none (1.04 against 0.54 J/m²). The dipole is unchecked. Where two metals' barriers were calculated to differ by 0.65 eV or more, the measured difference was typically a third of that, so a ranking of metals is the calculation's, and may not hold in real contacts. The 25 electron barriers that were calculated at 0.6 eV or less, with 1.5 eV or more for holes, were 0.5 eV too low on average. About a fifth of the library was added after this comparison: most of its magnets, ordered alloys and semimetals, every crystal of over 24 atoms, and those with Pr, Nd or a noble gas. Eleven electron barriers with those metals, seven of them Cr's, were then 0.77 eV off, or 0.43 without Cr on BN, which was 2.2 eV too low. Three more were stopped unfinished.", "properties": {"electron barrier": {"bar": "missed, with an error in a change of substrate of 0.63 eV, against a bar of 0.40 and 1.31 for predicting no change", "least_change_taken_as_resolved": "0.65 eV"}, "hole barrier": {"bar": "missed, with an error in a change of substrate of 0.80 eV, against a bar of 0.40 and 1.71 for predicting no change", "least_change_taken_as_resolved": "0.8 eV"}}, "failed": {"a barrier's change between two metals on one substrate": "an error of 0.44 eV, against a bar of 0.40 and 0.38 for predicting no change", "work of separation": "an error in a change of 1.04 J/m², against a bar of 0.45 and 0.54 for predicting no change"}}, "known_limit": "Against measurements of liquid metals on crystals with a gap, this method's works of separation did worse than predicting no change. They are those of ideal, clean faces, and can be many times the measured ones, above all on diamond, SiC and nitrides. Our DFT code often warns that a k-mesh, which is shifted off Γ, lacks the crystal's symmetry. For 107 bulk crystals with that warning, the HSE06 gaps were within 0.1 eV of VASP's. Its effect on the slabs is untested.", "warnings": ["Nothing tests how far the two crystals would react in time, or whether this interface could be grown. Other faces, endings or oxygen contents can give very different values."], "caution": "Some of these results are doubtful; see the notes after them.", "substrate": {"formula": "La4Ti3O12", "space_group": "R-3", "lattice_lengths_A": [5.55, 5.55, 26.082], "face": "(10-14)", "cells_in_the_ending": 1, "outer_planes_before_relaxing": "LaO, O at 0.6 Å, TiO at 1.0 Å, LaO at 1.5 Å (the cut goes through a plane of La₂O₃, and leaves it partly filled, with LaO)", "on_the_relaxed_bare_face": "each element's outermost atom lies at a depth of 0.0 Å for O, 0.5 Å for La and 1.2 Å for Ti", "hse06_gap_eV": 4.5, "r2scan_rvv10_gap_without_spin_orbit_coupling_eV": 3.38, "spin_orbit_coupling_included": true, "bare_ionisation_energy_eV": 5.94, "bare_electron_affinity_eV": 1.44}, "film": {"formula": "Ac", "space_group": "Fm-3m", "lattice_lengths_A": [5.657, 5.657, 5.657], "face": "(100)", "cells_in_the_ending": 1, "outer_planes_before_relaxing": "Ac, Ac at 2.8 Å", "note": "The lattice lengths are the unstrained crystal's, and the bare levels the strained film's.", "bare_work_function_eV": 2.78}, "fit": "4 cells of Ac(100) on 1 of La₄Ti₃O₁₂(10-14), with [001] along [1-210], in 59.9 Å² and 115 atoms; the film is strained by −1.9% and −4.5% in the plane and +6.9% along its normal", "values": {"electron_barrier_eV": 0.48, "hole_barrier_eV": 4.02, "work_of_separation_J_per_m2": 1.45, "shortest_distance_across_A": 2.39, "interface_dipole_eV": 0.87}, "standard_errors": {"work_of_separation_J_per_m2": 0.05, "electron_barrier_eV": 0.2, "hole_barrier_eV": 0.2, "interface_dipole_eV": 0.5, "shortest_distance_across_A": 0.02}, "definitions": {"electron_barrier_eV": "The substrate's conduction edge less the Fermi level.", "hole_barrier_eV": "The Fermi level less the substrate's valence edge.", "work_of_separation_J_per_m2": "The energy to part the interface into two relaxed slabs, with the film still strained.", "shortest_distance_across_A": "The shortest distance between an atom of the substrate and one of the film.", "interface_dipole_eV": "How far joining raises the film's levels against the substrate's, from where a common vacuum level puts them.", "standard_errors": "Rough allowances for tied endings, a field in a slab, charge in r²SCAN's bands or a semimetal's gap on the k-mesh. They aren't statistical, and leave out the method's own error."}, "search": ["the learned potential PET-MAD, with D3's dispersion, relaxed 32 placings of 2 pairs of endings, and has a work of separation of 1.54 J/m² for this one", "La₄Ti₃O₁₂ ends, before relaxing and in one cell of its face, in LaO, O at 0.6 Å, TiO at 1.0 Å, LaO at 1.5 Å (the cut goes through a plane of La₂O₃, and leaves it partly filled, with LaO)"], "other_endings": ["in the same DFT with La₄Ti₃O₁₂ ending in O, LaO at 0.5 Å, TiO at 1.2 Å, LaO at 1.7 Å (the cut goes through a plane of La₂O₂, and leaves it partly filled, with LaO), which ranks 0.06 J/m² behind: electron barrier 0.46 eV, hole barrier 4.03 eV, dipole −0.06 eV and work of separation 1.34 J/m², with a bare ionisation energy of 6.87 eV for La₄Ti₃O₁₂ and Ac–O nearest across (its joined cell's furthest atom, of Ac, moved 0.66 Å; less sure, for charge in r²SCAN's own bands)", "another pair of endings ties with the first, in this ranking or in the potential's alone, so its values could have come first"], "bonding": "shortest distance across 2.39 Å (Ac–O, the film's atom first); contacts within 1.17 times their covalent radii and 0.7 Å of both atoms' shortest: Ac–O 18.4 per nm² at 2.39–3.07 Å", "structure": {"cell_A": [[5.55, 0.0, 0.0], [0.0, 10.8, 0.0], [0.0, 0.0, 46.08]], "symbols": "La O O Ti O O La O O Ti O O La O O Ti O La O O La O Ti O O La O O Ti O O La O O Ti O La O O La O Ti O O La O O Ti O O La O O Ti O La O O La O Ti O O La O O Ti O O La O O Ti O La O O La O Ti O O La O O Ti O O La O O Ti O O La Ac Ac Ac Ac Ac Ac Ac Ac Ac Ac Ac Ac Ac Ac Ac Ac Ac Ac Ac Ac", "substrate_atoms": 95, "positions_from_the_learned_potential_A": [[5.2, 3.06, 7.25], [5.12, 5.25, 6.75], [4.41, 0.73, 7.78], [5.39, 6.6, 7.94], [1.58, 10.66, 8.08], [5.28, 8.52, 7.9], [2.61, 8.47, 8.61], [1.39, 6.42, 8.81], [1.19, 3.18, 8.78], [5.47, 10.43, 8.78], [4.17, 6.46, 9.25], [4.1, 3.35, 9.2], [2.75, 1.23, 9.63], [0.04, 1.12, 10.08], [3.86, 9.8, 10.02], [0.08, 3.11, 10.36], [1.11, 9.56, 10.46], [2.77, 5.04, 10.59], [2.55, 7.53, 10.97], [0.35, 4.85, 10.99], [0.01, 7.34, 11.18], [1.74, 2.7, 11.36], [2.74, 9.2, 11.7], [4.41, 2.78, 11.87], [2.99, 0.45, 12.16], [5.54, 0.2, 12.3], [4.38, 8.87, 12.63], [4.01, 6.05, 12.67], [2.77, 2.25, 12.91], [1.54, 9.25, 13.14], [1.17, 6.42, 13.18], [5.55, 4.16, 13.48], [2.45, 4.06, 13.55], [1.23, 1.69, 13.97], [2.77, 6.06, 14.07], [4.0, 2.02, 14.41], [0.0, 7.91, 14.7], [5.18, 10.45, 14.77], [3.14, 7.69, 14.91], [2.77, 10.23, 14.98], [4.32, 5.33, 15.27], [5.55, 1.28, 15.61], [1.55, 5.66, 15.71], [0.32, 3.28, 16.13], [2.77, 3.18, 16.19], [1.6, 0.92, 16.49], [1.24, 8.9, 16.54], [0.0, 5.1, 16.77], [4.31, 1.3, 17.01], [3.95, 9.27, 17.05], [2.77, 7.01, 17.35], [5.23, 6.92, 17.42], [4.0, 4.54, 17.84], [0.0, 8.91, 17.94], [1.23, 4.87, 18.28], [2.77, 10.76, 18.57], [2.41, 2.5, 18.64], [0.37, 10.54, 18.78], [0.0, 2.28, 18.85], [1.55, 8.18, 19.13], [2.77, 4.13, 19.48], [4.32, 8.51, 19.58], [3.1, 6.13, 20.0], [0.0, 6.04, 20.06], [4.38, 3.77, 20.36], [4.01, 0.95, 20.41], [2.77, 7.95, 20.64], [1.56, 4.2, 20.95], [1.21, 1.32, 20.88], [5.53, 9.91, 21.18], [2.42, 9.77, 21.37], [1.29, 7.32, 21.77], [2.77, 0.98, 21.8], [4.06, 7.8, 22.09], [0.02, 2.86, 22.33], [5.1, 5.3, 22.62], [3.16, 2.61, 22.73], [2.72, 5.17, 23.15], [4.12, 0.19, 23.15], [5.49, 7.0, 23.19], [1.39, 0.64, 23.41], [0.3, 9.02, 23.78], [2.77, 8.94, 23.83], [1.4, 6.78, 24.39], [1.17, 3.69, 24.33], [5.51, 10.78, 24.56], [4.18, 7.03, 24.59], [3.67, 4.09, 25.43], [2.71, 1.8, 25.0], [5.16, 1.79, 25.3], [4.15, 9.95, 25.77], [5.49, 3.88, 25.71], [1.27, 10.37, 26.0], [0.45, 5.34, 26.79], [0.11, 7.95, 26.06], [2.63, 9.21, 39.33], [5.41, 9.2, 36.61], [2.65, 9.2, 33.78], [5.46, 9.47, 30.78], [2.76, 9.44, 27.87], [2.63, 3.81, 39.33], [5.41, 3.8, 36.61], [2.65, 3.79, 33.78], [5.42, 3.6, 31.09], [2.58, 4.3, 27.69], [5.4, 1.11, 39.33], [2.64, 1.1, 36.61], [5.43, 1.09, 33.78], [2.67, 1.19, 30.86], [5.5, 1.11, 27.7], [5.4, 6.51, 39.33], [2.64, 6.5, 36.61], [5.43, 6.5, 33.78], [2.61, 6.47, 31.13], [5.36, 6.44, 28.93]], "relaxed_positions_A": [[5.2, 3.06, 7.25], [5.12, 5.25, 6.75], [4.41, 0.73, 7.78], [5.39, 6.6, 7.94], [1.58, 10.66, 8.08], [5.28, 8.52, 7.9], [2.61, 8.47, 8.61], [1.39, 6.42, 8.81], [1.19, 3.18, 8.78], [5.47, 10.43, 8.78], [4.17, 6.46, 9.25], [4.1, 3.35, 9.2], [2.75, 1.23, 9.63], [0.04, 1.12, 10.08], [3.86, 9.8, 10.02], [0.08, 3.11, 10.36], [1.11, 9.56, 10.46], [2.77, 5.04, 10.59], [2.55, 7.53, 10.97], [0.35, 4.85, 10.99], [0.01, 7.34, 11.18], [1.74, 2.7, 11.36], [2.74, 9.2, 11.7], [4.41, 2.78, 11.87], [2.99, 0.45, 12.16], [5.54, 0.2, 12.3], [4.38, 8.87, 12.63], [4.01, 6.05, 12.67], [2.77, 2.25, 12.91], [1.54, 9.25, 13.14], [1.17, 6.42, 13.18], [5.55, 4.16, 13.48], [2.45, 4.06, 13.55], [1.23, 1.69, 13.97], [2.77, 6.06, 14.07], [4.0, 2.02, 14.41], [0.0, 7.91, 14.7], [5.18, 10.45, 14.77], [3.14, 7.69, 14.91], [2.77, 10.23, 14.98], [4.32, 5.33, 15.27], [5.55, 1.28, 15.61], [1.55, 5.66, 15.71], [0.32, 3.28, 16.13], [2.77, 3.18, 16.19], [1.6, 0.92, 16.49], [1.24, 8.9, 16.54], [0.0, 5.1, 16.77], [4.31, 1.3, 17.01], [3.95, 9.27, 17.05], [2.77, 7.01, 17.35], [5.23, 6.92, 17.42], [4.0, 4.54, 17.84], [0.0, 8.91, 17.94], [1.23, 4.87, 18.28], [2.77, 10.76, 18.57], [2.41, 2.5, 18.64], [0.37, 10.54, 18.78], [0.0, 2.28, 18.85], [1.55, 8.18, 19.13], [2.77, 4.13, 19.48], [4.32, 8.51, 19.58], [3.1, 6.13, 20.0], [0.0, 6.04, 20.06], [4.38, 3.77, 20.36], [4.01, 0.95, 20.41], [2.77, 7.95, 20.64], [1.55, 4.17, 20.9], [1.17, 1.33, 20.91], [5.52, 9.89, 21.24], [2.43, 9.75, 21.33], [1.29, 7.28, 21.78], [2.76, 0.97, 21.82], [4.05, 7.75, 22.1], [-0.0, 2.81, 22.41], [5.13, 5.29, 22.57], [3.13, 2.61, 22.66], [2.72, 5.16, 22.8], [4.19, 0.2, 23.1], [5.49, 6.97, 23.28], [1.46, 0.57, 23.42], [0.27, 8.97, 23.8], [2.76, 8.94, 23.89], [1.45, 6.7, 24.42], [1.24, 3.8, 24.37], [5.52, 10.81, 24.59], [4.11, 6.94, 24.61], [3.8, 4.0, 25.06], [2.74, 1.82, 25.04], [5.25, 1.79, 25.27], [4.08, 10.12, 25.77], [5.52, 3.8, 25.71], [1.23, 10.39, 26.05], [0.17, 5.35, 26.78], [0.03, 8.11, 26.11], [2.7, 9.38, 39.83], [5.49, 9.38, 37.12], [2.73, 9.37, 34.29], [5.53, 9.53, 31.27], [2.76, 9.48, 28.04], [2.7, 3.98, 39.83], [5.49, 3.98, 37.12], [2.73, 3.97, 34.29], [5.56, 3.85, 31.65], [2.72, 5.64, 26.41], [5.48, 1.28, 39.83], [2.72, 1.28, 37.12], [5.5, 1.27, 34.29], [2.77, 1.36, 31.1], [5.56, 1.08, 27.8], [5.48, 6.68, 39.83], [2.72, 6.68, 37.12], [5.5, 6.67, 34.29], [2.69, 6.57, 31.41], [5.44, 6.55, 29.03]], "largest_force_eV_per_A": 0.377}, "notes_on_the_results": {"warnings": ["La₄Ti₃O₁₂'s bare levels, and so the dipole, are those of its partly filled plane, and may be far from a real surface's. So may the line-up, where the crystals hardly bond.", "The Fermi level has reached r²SCAN's own conduction band, whose carriers hold it back, so the barriers are less sure. The edges are read just behind the relaxed atoms.", "The joined cell has rearranged, moving an atom of Ac in Ac by 2.5 Å, and another search could end elsewhere.", "Relaxation hadn't settled in the joined cell (0.38 eV/Å)."]}, "run_times": ["structure search with the learned potential PET-MAD and D3 (115 atoms): 307 s on 16 vCPUs (Intel Xeon).", "r²SCAN+rVV10 potentials and edges of a bulk crystal in our DFT code (19 atoms): 8 s on 16 vCPUs (AMD EPYC).", "HSE06 band edges of a bulk crystal in our DFT code (19 atoms): 15 s on 60 vCPUs (AMD EPYC).", "r²SCAN+rVV10 relaxation of a slab in our DFT code, 6 runs (20 to 115 atoms): 85 to 4,885 s each on 16 vCPUs (AMD EPYC).", "r²SCAN+rVV10 single point of a slab in our DFT code, 3 runs (20 to 115 atoms): 61 to 5,971 s each on 16 vCPUs (AMD EPYC).", "r²SCAN+rVV10 relaxation of a slab in our DFT code, 2 runs (95 atoms): 146 to 178 s each on 16 vCPUs (AMD EPYC).", "r²SCAN+rVV10 single point of a slab in our DFT code, 2 runs (95 atoms): 145 to 226 s each on 16 vCPUs (AMD EPYC, Intel Xeon)."]}